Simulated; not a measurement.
{"material": "amorphous Si₆₉Ta₃₁ oxynitride with 6% N", "family": "silicate, aluminate and oxynitride glasses", "design": {"Al": 0, "Mg": 0, "Sr": 0, "La": 0, "Y": 0, "Sc": 0, "Ta": 31, "Ti": 0, "nitrogen": 6}, "nominal_atomic_percent": {"Si": 22.31, "Ta": 10.03, "O": 63.6, "N": 4.06}, "method": "One small cell of this glass, which a learned potential quenched from the melt. r²SCAN in the DFT code relaxed the atoms without spin, in a cell whose volume the potential had set, and HSE06 was run on the result. A gap lies between a cell's highest filled and lowest empty levels at Γ, so tail and defect states count. The formation energy is from the elements' crystals and O₂ and N₂ molecules, with no correction. The quench is many orders of magnitude faster than any real melt's, and the glass has no hydrogen or pores, so a deposited film may be denser or lighter. This composition may crystallise, unmix or lose nitrogen when it is really melted.", "check_against_measurements": "None of these values has been checked against measurements.", "atoms_in_the_cell": {"N": 3, "O": 52, "Si": 17, "Ta": 9}, "shows_crystalline_order": false, "formation_energy_ev_per_atom": -2.784, "r2scan_gap_ev": 2.373, "hse06_gap_ev": 3.294, "relaxation": {"converged": true, "steps": 13, "energy_change_ev": -0.306, "largest_force_left_ev_per_angstrom": 0.03}, "structure_from_the_learned_potential": {"cubic_cell_side_angstrom": 10.789, "positions_angstrom": {"N": [[8.236, 1.983, 4.798], [5.292, 0.966, 9.178], [7.634, 10.32, 8.82]], "O": [[4.797, 2.772, 7.222], [8.453, 7.453, 3.294], [1.289, 1.311, 6.176], [0.566, 10.755, 8.34], [2.637, 3.965, 6.59], [9.261, 4.779, 3.569], [2.279, 2.096, 0.787], [4.015, 9.53, 2.36], [7.224, 1.027, 0.375], [0.846, 5.029, 8.183], [6.404, 7.125, 1.289], [9.07, 4.403, 8.772], [5.071, 7.346, 9.859], [6.455, 5.092, 8.65], [0.088, 9.102, 0.126], [8.088, 9.88, 4.4], [0.076, 2.505, 8.252], [6.13, 6.199, 3.842], [5.956, 9.589, 0.127], [5.27, 10.061, 4.533], [2.521, 1.665, 8.668], [10.014, 4.024, 6.34], [9.588, 9.673, 2.307], [4.765, 4.19, 4.946], [3.426, 5.978, 8.156], [6.89, 4.16, 2.323], [6.348, 1.451, 2.932], [0.578, 6.392, 0.653], [9.244, 8.369, 7.823], [0.404, 3.614, 1.798], [2.536, 8.077, 0.575], [2.62, 10.534, 4.494], [10.504, 8.569, 4.463], [7.24, 2.617, 8.154], [7.358, 3.601, 10.643], [1.688, 6.275, 6.054], [6.28, 0.865, 6.393], [10.752, 0.982, 1.233], [3.236, 10.513, 0.032], [6.6, 7.903, 7.693], [3.443, 2.093, 4.971], [0.815, 6.349, 3.409], [7.21, 4.733, 5.716], [5.16, 6.358, 6.261], [7.721, 7.844, 9.963], [4.795, 2.518, 0.592], [8.952, 5.735, 1.25], [3.133, 8.148, 4.366], [1.131, 8.701, 6.509], [1.512, 9.919, 2.054], [1.117, 7.687, 9.132], [1.316, 1.783, 3.422]], "Si": [[2.105, 1.237, 4.752], [3.934, 3.248, 5.959], [6.286, 8.015, 10.732], [2.879, 9.501, 1.246], [5.809, 5.39, 5.17], [0.028, 10.152, 1.41], [7.766, 8.712, 8.537], [3.852, 9.593, 3.982], [1.069, 7.748, 10.76], [1.039, 2.092, 1.824], [9.128, 8.878, 3.652], [5.938, 1.704, 7.742], [10.394, 4.014, 7.932], [7.544, 3.913, 9.086], [6.592, 0.046, 9.988], [1.147, 1.405, 7.804], [2.186, 5.351, 7.305]], "Ta": [[8.674, 3.749, 5.056], [0.226, 8.94, 8.044], [6.514, 2.541, 1.301], [1.379, 7.613, 4.806], [10.594, 5.361, 2.1], [5.338, 6.5, 8.167], [6.862, 0.542, 4.587], [7.429, 6.054, 2.423], [3.598, 1.443, 10.23]]}}, "structure_relaxed_by_dft": {"cubic_cell_side_angstrom": 10.789, "positions_angstrom": {"N": [[8.212, 1.995, 4.838], [5.321, 1.015, 9.202], [7.654, 10.363, 8.793]], "O": [[4.837, 2.828, 7.216], [8.286, 7.453, 3.319], [1.306, 1.316, 6.193], [0.64, 10.754, 8.372], [2.613, 3.949, 6.61], [9.667, 4.478, 3.648], [2.269, 1.934, 0.805], [3.999, 9.463, 2.381], [7.246, 1.124, 0.367], [0.873, 4.988, 8.25], [6.3, 7.11, 1.141], [9.108, 4.366, 8.956], [5.076, 7.513, 9.703], [6.536, 5.173, 8.577], [0.096, 9.097, 0.093], [8.112, 9.898, 4.411], [0.105, 2.483, 8.312], [5.879, 6.273, 3.684], [6.033, 9.658, 0.147], [5.253, 10.065, 4.54], [2.563, 1.67, 8.684], [9.903, 4.037, 6.492], [9.592, 9.544, 2.297], [4.709, 4.234, 4.928], [3.474, 5.957, 8.124], [6.897, 4.192, 2.387], [6.351, 1.439, 2.971], [0.526, 6.381, 0.657], [9.313, 8.433, 7.829], [0.455, 3.561, 1.65], [2.518, 8.029, 0.593], [2.602, 10.55, 4.46], [10.433, 8.438, 4.481], [7.25, 2.686, 8.139], [7.156, 3.703, 10.651], [1.642, 6.245, 6.101], [6.27, 0.866, 6.415], [10.683, 0.936, 1.292], [3.305, 10.422, 0.014], [6.701, 7.917, 7.603], [3.466, 2.089, 4.993], [0.89, 6.334, 3.384], [7.208, 4.864, 5.43], [5.161, 6.433, 6.187], [7.723, 7.881, 9.915], [4.764, 2.454, 0.688], [8.94, 5.681, 1.472], [3.062, 8.148, 4.403], [1.138, 8.735, 6.481], [1.505, 9.911, 2.03], [1.15, 7.675, 9.128], [1.311, 1.805, 3.433]], "Si": [[2.115, 1.256, 4.755], [3.934, 3.277, 5.964], [6.281, 8.094, 10.635], [2.873, 9.454, 1.26], [5.733, 5.467, 5.055], [0.007, 10.106, 1.41], [7.814, 8.761, 8.497], [3.839, 9.587, 4.005], [1.054, 7.719, 10.757], [1.021, 2.029, 1.819], [9.078, 8.824, 3.664], [5.957, 1.746, 7.744], [10.389, 3.992, 8.036], [7.532, 3.951, 9.122], [6.655, 0.105, 9.984], [1.186, 1.407, 7.821], [2.2, 5.331, 7.352]], "Ta": [[8.695, 3.751, 5.076], [0.288, 8.955, 8.044], [6.484, 2.552, 1.35], [1.332, 7.546, 4.812], [10.634, 5.275, 2.128], [5.412, 6.562, 8.076], [6.887, 0.567, 4.615], [7.25, 6.114, 2.363], [3.616, 1.379, 10.248]]}}, "run_times": ["a learned potential's quench at 7 K/ps in LAMMPS, 4 melts to a run, 4 runs (399 atoms): 3,501 to 4,663 s each on 4 vCPUs (AMD EPYC).", "a learned potential's quench of 6 small cells in LAMMPS (80 atoms): 245 s on 4 vCPUs (AMD EPYC).", "r²SCAN relaxation, 6 runs (77 to 81 atoms): 41 to 98 s each on 16 vCPUs (AMD EPYC, Intel Xeon).", "r²SCAN single point, 6 runs (77 to 81 atoms): 6 to 21 s each on 16 vCPUs (AMD EPYC, Intel Xeon).", "HSE06 single point, 6 runs (77 to 81 atoms): 13 to 24 s each on 16 vCPUs (AMD EPYC)."]}